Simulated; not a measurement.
{"title": "A radical breaks one of a surface atom's bonds (the etchant: H; the surface: Ge(111), with one Br on each top Ge atom; the site: 1; the bond: to *Ge (a back bond); the atom's end groups: Br₂; the atom's bonds to the solid: 2; the atom that the radical attacks: the reacting one; the earlier steps: 1 × Br₂)", "sort": "a radical breaks one of a surface atom's bonds", "series": [{"series": "A radical breaks one of a surface atom's bonds (the surface: Ge(111), with one Br on each top Ge atom; the site: 1; the bond: to *Ge (a back bond); the atom's end groups: Br₂; the atom's bonds to the solid: 2; the atom that the radical attacks: the reacting one; the earlier steps: 1 × Br₂)", "what_changes": "the etchant", "here": "H"}, {"series": "A radical breaks one of a surface atom's bonds (the etchant: H; the atom's end groups: Br₂; the atom's bonds to the solid: 2; the atom that the radical attacks: the reacting one; the earlier steps: 1 × Br₂; the kind of bond: one to the solid)", "what_changes": "the surface and its site", "here": "Ge(111), with one Br on each top Ge atom; site 1; (*Ge)₂GeBr₂; bond to *Ge (a back bond)"}, {"series": "A radical breaks one of a surface atom's bonds (the etchant: H; the surface: Ge(111), with one Br on each top Ge atom; the site: 1; the atom's end groups at first: Br; the atom that the radical attacks: the reacting one; the kind of bond: one to the solid; the earlier steps' gas: Br₂)", "what_changes": "the number of earlier steps on that atom", "here": "1, (*Ge)₂GeBr₂, bond to *Ge (a back bond)"}, {"series": "A radical breaks one of a surface atom's bonds (the etchant: H; the surface: Ge(111), with one X on each top Ge atom; the site: 1; the bond: to *Ge (a back bond); the atom's end groups: X₂; the atom's bonds to the solid: 2; the atom that the radical attacks: the reacting one; the earlier steps: 1 × X₂)", "what_changes": "the halogen X", "here": "Br"}], "method": "The structures were to be converged with r²SCAN+rVV10 on a slab, in VASP 6.6.1, after any search for them with a learned potential.", "no_result": "The step wasn't searched, since the product of the earlier step (*Ge)₃GeBr + Br₂(g) → (*Ge)₂GeBr₂ + *GeBr rearranged as it relaxed. ", "run_times": ["r²SCAN+rVV10 relaxation in VASP, with the learned potential PET-MAD choosing the steps (72 atoms): 897 s on 16 vCPUs (AMD EPYC).", "r²SCAN+rVV10 single point in VASP, after a rough start in RPBE, 7 runs (72 to 74 atoms): 338 to 2,973 s each on 32 vCPUs (AMD EPYC, Intel Xeon).", "search for the lowest product with the learned potential PET-MAD and D3(BJ), 2 runs (74 atoms): 270 to 329 s each on 16 vCPUs (AMD EPYC).", "r²SCAN+rVV10 relaxation in VASP, with the learned potential PET-MAD choosing the steps, 7 runs (72 to 74 atoms): 693 to 3,640 s each on 32 vCPUs (AMD EPYC, Intel Xeon).", "r²SCAN+rVV10 relaxation of a molecule in VASP, with the learned potential PET-MAD choosing the steps (2 atoms): 223 s on 8 vCPUs (AMD EPYC).", "r²SCAN+rVV10 single point of a molecule in VASP, after a rough start in RPBE (2 atoms): 199 s on 8 vCPUs (AMD EPYC)."]}